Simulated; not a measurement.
{"property": "nucleation of a metal on a surface: a small cluster, flat against heaped", "metal": "Ti", "atoms": 2, "substrate": "bare tetragonal W₂N(001), of the β-Mo₂N type", "series": ["Ti clusters on bare tetragonal W₂N(001), of the β-Mo₂N type, by the number of atoms", "Clusters of 2 atoms on bare tetragonal W₂N(001), of the β-Mo₂N type, by the metal", "Clusters of 2 Ti atoms, by the substrate"], "slab": "The slab was cut from the bulk crystal, with 4 atomic layers. The lowest 2 are held at the bulk's places. Its cell has 96 atoms. This ordered crystal is a model of the cubic phase, whose N atoms are disordered. So a structure in which the slab's atoms have moved far can count some of that gain as binding.", "method": "Plane-wave PAW DFT, with a dipole correction, a 3×3 k-mesh and 0.15 eV of Gaussian smearing, from which the energies are extrapolated to none. PBEsol (cutoff 510 eV) chose the structures. r²SCAN+rVV10 (510 eV) and RPBE (510 eV) relaxed those again wherever they give a value, with no wider search. All are on r²SCAN+rVV10's lattice. In the DFT code each final energy had a search for lower electronic states with collinear spins, which doesn't try every magnetic order. There is no spin–orbit, zero-point or thermal term, and no vibrations were calculated. The free atom is in each method's lowest state, which needn't be the real atom's.", "search": "The learned potentials PET-MAD-S v1.6.0 and PET-OMat-S v1.0.0 (with D3) and a third one relaxed 350 random, grown and altered starts, and any that split or came within 4.3 Å of its periodic image was dropped. PBEsol at 450 eV on a 2×2 k-mesh shifted off Γ began to relax 8 of their low structures, and went on with 3, of which 2 had the full settings. A potential also chose some of the relaxations' steps, but every structure here ends on DFT's own forces (at most 0.06 eV/Å, or 0.08 in the other relaxed methods).", "definitions": "A cluster is heaped if an atom sits on top of others, or stands over 1.2 Å above one and clearly further from the slab, so an upright one counts. Any other is called flat, and can be tilted, puckered or even three-dimensional. Either may be a saddle. One under which a bond of the slab has parted counts apart, as reacted. Reactions, alloying and defects weren't searched for. But for their difference, the energies are of the lower of flat and heaped, and a positive binding is a gain.", "known_errors": "This method missed our own marks against measurements. In r²SCAN+rVV10, dimers' binding on metals had a median error of 47% (0.09 eV; always guessing the measured median gives 34%), too strong in 6 of 14, with the right sign in 10 of 11 changes over 0.1 eV. Lone atoms' binding, nearly all on metals, had a median error of 26% (0.53 eV; always guessing the measured median gives 15%), too strong in 21 of 26, with the right sign in 48 of 62 changes over 0.1 eV. Whether the flat cluster of six is the lower gave the observed wetting in 50 of 59 pairs, and wrongly said 'wets' in 9 and 'does not wet' in 0, while guessing that metals alone are wetted gets 50. No nitride, silica or passivated face was among these. A search of twice the effort from another seed, on 25 random pairs of this sort, ended over 0.1 eV lower for 8 of 129 structures and as much higher for 1 (by at most 1.2 eV, or 11% of that one's binding against free atoms). It found 6 forms that the first hadn't, and missed 3. With a denser mesh (and a metal one layer thicker) or a wider sheet, the binding per atom of 12 clusters of four against free atoms moved by at most 0.09 eV (2%). Heaped less flat moved by at most 0.11 eV (10% of its mean size), but for one case whose new search missed the lowest heap, by 2.0 eV.", "doubts": ["Some of these results are doubtful; see the notes after them."], "energies_eV": {"binding per atom, against lone adatoms": {"PBEsol": 0.17, "r²SCAN+rVV10": 0.08, "RPBE": 0.11}, "binding of the last atom, against a lone adatom": {"PBEsol": 0.34, "r²SCAN+rVV10": 0.17, "RPBE": 0.21}, "energy per atom over the bulk metal": {"PBEsol": 0.17, "r²SCAN+rVV10": 0.05, "RPBE": 0.34}, "binding per atom, against free atoms": {"PBEsol": 5.65, "r²SCAN+rVV10": 4.83, "RPBE": 4.47}}, "agreement_on_the_sign": {"binding per atom, against lone adatoms": "all 3 methods agree"}, "forms_not_found": {"heaped": "The potentials' search gave no heaped structure, so DFT tried none."}, "reacted_over_the_lowest_intact_in_PBEsol_eV": -1.22, "structures_in_PBEsol": {"surface_cell_ang": [[12.1, 0.0], [0.0, 12.1]], "flat": {"shape": "a line", "raised_atoms": 0, "distances_between_neighbours_ang": [3.03], "each_atom's_nearest_in_the_slab_ang": ["W 2.60, W 2.61, W 2.65, W 2.66", "N 1.91"], "heights_over_the_clean_slab's_highest_atom_but_H_ang": [1.29, 1.52], "largest_move_of_a_slab_atom_but_H_ang": 0.39, "bader_charge_e": 1.6, "atoms'_Hirshfeld_moments_muB": [0.0, 0.0], "moment_of_the_cell_muB": 0.0, "work_function_eV": 3.54, "binding_within_the_cluster_lifted_off_and_frozen_eV": 1.97, "binding_of_that_frozen_cluster_to_the_slab_eV": 9.33, "distance_to_its_periodic_image_ang": 9.1, "atoms_from_its_middle_ang": ["Ti -1.51 0.02 -0.12", "Ti 1.51 -0.02 0.12"], "nearest_slab_atoms_ang": ["N 1.55 0.06 -1.79", "W -0.08 -1.59 -1.58", "W -2.97 1.56 -1.63", "W -3.06 -1.46 -1.68", "W 0.02 1.53 -1.68", "W 3.01 -1.46 -1.72", "W 3.13 1.64 -1.61", "W -1.55 -0.01 -3.38", "N -1.54 -3.10 -1.43", "N -4.61 0.04 -1.48"]}, "reacted": {"shape": "a line", "distances_between_neighbours_ang": [2.91], "each_atom's_nearest_in_the_slab_ang": ["W 2.59, W 2.60, W 2.60, W 2.70", "N 1.87"], "heights_over_the_clean_slab's_highest_atom_but_H_ang": [1.2, 1.34], "slab_bonds_parted": {"N–W": 3}, "largest_move_of_a_slab_atom_but_H_ang": 1.84, "bader_charge_e": 1.72, "atoms'_Hirshfeld_moments_muB": [0.0, 0.0], "moment_of_the_cell_muB": 0.0, "work_function_eV": 3.66, "distance_to_its_periodic_image_ang": 9.2, "atoms_from_its_middle_ang": ["Ti 1.45 0.14 -0.07", "Ti -1.45 -0.14 0.07"], "nearest_slab_atoms_ang": ["N -1.60 1.71 -0.20", "W 3.06 -1.28 -1.51", "W 0.05 -1.38 -1.65", "W 0.01 1.85 -1.40", "W -3.13 -1.46 -1.51", "W 3.05 1.74 -1.55", "W -2.96 1.79 -1.60", "W 1.57 0.26 -3.23", "N 1.58 -2.90 -1.35"]}}, "lone_adatom": {"binding_against_the_free_atom_eV": {"PBEsol": 5.48, "r²SCAN+rVV10": 4.74, "RPBE": 4.37}, "in_PBEsol": {"each_atom's_nearest_in_the_slab_ang": ["N 1.89"], "heights_over_the_clean_slab's_highest_atom_but_H_ang": [1.51], "largest_move_of_a_slab_atom_but_H_ang": 0.38, "bader_charge_e": 0.86, "atoms'_Hirshfeld_moments_muB": [0.0], "moment_of_the_cell_muB": 0.0, "work_function_eV": 3.62}}, "free_atom's_unpaired_electrons": {"PBEsol": 4.0, "r²SCAN+rVV10": 4.0, "RPBE": 3.7}, "bulk_metal_cohesive_energy_eV": {"PBEsol": 5.82, "r²SCAN+rVV10": 4.88, "RPBE": 4.81}, "clean_slab_in_PBEsol": {"work_function_eV": 4.0}, "notes_on_the_results": {"doubts": ["The lone adatom is only metastable. A separate search found one that stretches or opens a bond of the surface, and is more strongly bound by 1.17 eV in RPBE (21% of its binding).", "With 2 Ti a reacted structure lies lower in PBEsol, so the intact ones that the energies use are only metastable.", "The clean slab is magnetic in r²SCAN+rVV10, which may be an artefact, and the energies there include whatever of that magnetism the metal quenches."]}, "run_times": ["relaxations with a learned potential, and not DFT, 4 runs (97 to 98 atoms): 1 to 11 s each on one shared H100.", "search for a cluster's structures on the learned potential PET-MAD-S v1.6.0, 2 runs (97 to 98 atoms): 189 to 495 s each on 8 vCPUs (Intel Xeon).", "search for a cluster's structures on the learned potential PET-OMat-S v1.0.0, 2 runs (97 to 98 atoms): 128 to 382 s each on 8 vCPUs (Intel Xeon).", "PBEsol points of a first look at a cluster, in the DFT code, 3 runs (97 to 98 atoms): 126 to 566 s each on 16 vCPUs (AMD EPYC, Intel Xeon).", "PBEsol points of a first look at a cluster (first steps chosen on PET-MAD-S v1.6.0, corrected to them), in the DFT code, 4 runs (97 to 98 atoms): 208 to 460 s each on 16 vCPUs (AMD EPYC, Intel Xeon).", "PBEsol points of a first look at a cluster (first steps chosen on PET-OMat-S v1.0.0, corrected to them), in the DFT code, 8 runs (97 to 98 atoms): 115 to 512 s each on 16 vCPUs (AMD EPYC, Intel Xeon).", "PBEsol points that relax a cluster (first steps chosen on PET-OMat-S v1.0.0, corrected to them), in the DFT code, 4 runs (97 to 98 atoms): 139 to 346 s each on 8 vCPUs (AMD EPYC 9755).", "PBEsol points that relax a cluster, with the search for lower states (first steps chosen on PET-OMat-S v1.0.0, corrected to them), in the DFT code, 4 runs (97 to 98 atoms): 324 to 1,692 s each on 32 vCPUs (AMD EPYC, AMD EPYC 9755, Intel Xeon).", "r²SCAN+rVV10 points that relax a cluster, with the search for lower states (first steps chosen on PET-OMat-S v1.0.0, corrected to them), in the DFT code, 2 runs (97 to 98 atoms): 2,330 to 5,100 s each on 32 vCPUs (AMD EPYC 9755, Intel Xeon).", "RPBE points that relax a cluster, with the search for lower states (first steps chosen on PET-OMat-S v1.0.0, corrected to them), in the DFT code, 2 runs (97 to 98 atoms): 816 to 2,237 s each on 32 vCPUs (AMD EPYC 9755, Intel Xeon).", "PBEsol single points of a cluster lifted off its slab, with the search for lower states, in the DFT code (2 atoms): 42 s on 8 vCPUs (AMD EPYC 9755).", "r²SCAN+rVV10 relaxation of a clean slab (96 atoms): 3,989 s on 16 vCPUs (AMD EPYC).", "PBEsol relaxation of a clean slab, 2 runs (96 atoms): 215 to 788 s each on 16 vCPUs (AMD EPYC).", "test of whether clusters break a slab's bonds, on the learned potential PET-MAD-S v1.6.0 (100 atoms): 235 s on 4 vCPUs (AMD EPYC).", "test of whether clusters break a slab's bonds, on the learned potential PET-OMat-S v1.0.0 (100 atoms): 137 s on 4 vCPUs (AMD EPYC).", "drawing of a cluster's random starts, 14 runs (97 to 102 atoms): 1 to 3 s each on 4 vCPUs (AMD EPYC, Intel Xeon).", "RPBE relaxation of a clean slab, 2 runs (96 atoms): 201 to 962 s each on 16 vCPUs (AMD EPYC).", "PBEsol single point of a clean slab, with the search for lower states, in the DFT code (96 atoms): 452 s on 16 vCPUs (AMD EPYC).", "PBEsol states of a free atom in the DFT code (1 atoms): 69 s on 8 vCPUs (AMD EPYC).", "PBEsol relaxation of a bulk metal in the DFT code (2 atoms): 9 s on 8 vCPUs (AMD EPYC).", "single point of the clean slab, with no result as it ran out of memory: 1,421 s on 16 vCPUs (AMD EPYC).", "r²SCAN+rVV10 single point of a clean slab, with the search for lower states, in the DFT code (96 atoms): 1,662 s on 32 vCPUs (AMD EPYC).", "r²SCAN+rVV10 states of a free atom in the DFT code (1 atoms): 75 s on 8 vCPUs (AMD EPYC).", "r²SCAN+rVV10 relaxation of a bulk metal in the DFT code (2 atoms): 17 s on 8 vCPUs (AMD EPYC).", "RPBE single point of a clean slab, with the search for lower states, in the DFT code (96 atoms): 807 s on 16 vCPUs (AMD EPYC).", "RPBE states of a free atom in the DFT code (1 atoms): 61 s on 8 vCPUs (AMD EPYC).", "RPBE relaxation of a bulk metal in the DFT code (2 atoms): 9 s on 8 vCPUs (AMD EPYC)."]}